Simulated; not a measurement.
{"material": "amorphous Si₇₈Al₈La₈Ti₆ oxide", "family": "silicate, aluminate and oxynitride glasses", "design": {"Al": 8, "Mg": 0, "Sr": 0, "La": 8, "Y": 0, "Sc": 0, "Ta": 0, "Ti": 6, "nitrogen": 0}, "nominal_atomic_percent": {"Si": 26.71, "Al": 2.74, "La": 2.74, "Ti": 2.06, "O": 65.75}, "method": "One small cell of this glass, which a learned potential quenched from the melt. r²SCAN in the DFT code relaxed the atoms without spin, in a cell whose volume the potential had set, and HSE06 was run on the result. A gap lies between a cell's highest filled and lowest empty levels at Γ, so tail and defect states count. The formation energy is from the elements' crystals and O₂ and N₂ molecules, with no correction. The quench is many orders of magnitude faster than any real melt's, and the glass has no hydrogen or pores, so a deposited film may be denser or lighter. This composition may crystallise or unmix when it is really melted.", "check_against_measurements": "None of these values has been checked against measurements.", "atoms_in_the_cell": {"Al": 2, "La": 2, "O": 52, "Si": 22, "Ti": 1}, "shows_crystalline_order": false, "formation_energy_ev_per_atom": -3.023, "r2scan_gap_ev": 4.004, "hse06_gap_ev": 5.367, "relaxation": {"converged": true, "steps": 21, "energy_change_ev": -0.17, "largest_force_left_ev_per_angstrom": 0.049}, "structure_from_the_learned_potential": {"cubic_cell_side_angstrom": 10.623, "positions_angstrom": {"Al": [[1.446, 6.468, 10.432], [5.645, 2.66, 6.98]], "La": [[9.195, 9.639, 0.103], [8.379, 3.121, 9.053]], "O": [[6.542, 10.207, 9.65], [7.329, 7.819, 9.894], [4.158, 0.52, 9.411], [1.061, 4.576, 3.006], [6.007, 6.092, 8.437], [2.215, 8.171, 7.563], [5.401, 1.486, 5.769], [9.938, 6.485, 3.47], [2.536, 0.439, 0.812], [0.74, 7.975, 9.737], [8.351, 10.23, 6.489], [2.916, 3.534, 4.503], [9.544, 3.768, 6.631], [5.907, 1.001, 3.181], [10.52, 3.118, 9.369], [6.604, 4.271, 2.664], [1.439, 3.343, 7.275], [10.584, 0.276, 1.283], [8.433, 8.211, 4.765], [7.077, 3.627, 6.72], [8.993, 0.581, 8.928], [6.293, 9.743, 4.969], [2.381, 2.362, 9.556], [8.292, 3.183, 4.367], [2.452, 8.326, 4.992], [4.892, 6.293, 2.181], [4.293, 3.767, 7.085], [0.535, 2.734, 4.855], [7.411, 6.727, 2.824], [5.002, 8.425, 8.63], [0.243, 6.104, 1.004], [1.77, 5.053, 9.392], [3.871, 10.469, 4.403], [10.43, 9.326, 7.723], [4.402, 7.144, 6.446], [1.722, 10.394, 9.011], [7.967, 2.121, 1.953], [1.614, 2.04, 2.588], [8.431, 5.362, 9.15], [5.911, 1.526, 0.58], [6.642, 5.596, 0.415], [10.406, 1.236, 6.83], [3.592, 8.459, 2.671], [2.212, 5.913, 6.12], [7.552, 10.208, 1.514], [8.135, 5.643, 5.221], [6.888, 7.997, 6.835], [5.15, 8.452, 0.643], [9.213, 4.351, 2.128], [2.941, 6.969, 0.522], [6.121, 2.03, 8.587], [1.623, 10.09, 3.161]], "Si": [[1.549, 3.204, 3.668], [6.815, 0.956, 1.85], [10.452, 5.402, 2.355], [5.568, 7.378, 7.521], [8.466, 6.769, 4.073], [2.647, 0.791, 9.871], [4.074, 7.523, 1.472], [2.894, 9.337, 3.805], [1.183, 8.932, 8.519], [5.932, 8.734, 9.907], [1.385, 3.548, 9.052], [1.375, 0.551, 1.967], [6.385, 5.745, 2.015], [7.164, 6.178, 9.611], [8.025, 3.477, 2.792], [2.8, 7.424, 6.266], [8.206, 4.105, 5.699], [9.526, 0.038, 7.509], [5.376, 0.407, 4.602], [5.659, 0.961, 9.711], [0.148, 2.723, 6.397], [7.493, 9.061, 5.772]], "Ti": [[2.881, 4.227, 6.18]]}}, "structure_relaxed_by_dft": {"cubic_cell_side_angstrom": 10.623, "positions_angstrom": {"Al": [[1.388, 6.502, 10.494], [5.592, 2.642, 6.867]], "La": [[9.223, 9.642, 0.024], [8.285, 3.183, 9.243]], "O": [[6.516, 10.21, 9.577], [7.322, 7.838, 9.877], [4.164, 0.586, 9.604], [1.09, 4.53, 2.825], [6.062, 6.11, 8.391], [2.219, 8.143, 7.566], [5.494, 1.501, 5.599], [9.948, 6.35, 3.556], [2.511, 0.502, 0.959], [0.714, 7.982, 9.718], [8.388, 10.226, 6.44], [3.054, 3.585, 4.316], [9.446, 3.793, 6.712], [5.79, 0.912, 2.988], [10.422, 3.112, 9.526], [6.63, 4.22, 2.618], [1.346, 3.376, 7.465], [10.565, 0.185, 1.316], [8.473, 8.208, 4.721], [6.957, 3.713, 6.708], [8.979, 0.667, 8.852], [6.369, 9.756, 4.828], [2.29, 2.358, 9.682], [8.34, 3.246, 4.415], [2.451, 8.253, 4.998], [4.941, 6.251, 2.075], [4.123, 3.616, 6.932], [0.804, 3.17, 5.095], [7.456, 6.672, 2.793], [4.991, 8.404, 8.615], [0.119, 6.206, 1.029], [1.702, 5.034, 9.555], [3.874, 10.425, 4.432], [10.487, 9.432, 7.742], [4.423, 7.144, 6.424], [1.795, 10.355, 9.121], [8.045, 2.015, 2.132], [1.392, 1.919, 2.829], [8.493, 5.419, 9.089], [6.221, 1.65, 0.428], [6.763, 5.538, 0.365], [10.393, 1.29, 6.7], [3.7, 8.417, 2.727], [2.257, 5.842, 6.131], [7.568, 10.165, 1.44], [8.046, 5.686, 5.257], [6.875, 8.062, 6.788], [5.123, 8.463, 0.612], [9.203, 4.307, 2.089], [2.877, 7.018, 0.592], [6.067, 2.006, 8.467], [1.619, 9.963, 3.183]], "Si": [[1.615, 3.26, 3.639], [6.878, 0.926, 1.793], [10.42, 5.378, 2.331], [5.587, 7.393, 7.496], [8.468, 6.738, 4.075], [2.627, 0.809, 10.007], [4.092, 7.509, 1.467], [2.922, 9.267, 3.83], [1.214, 8.948, 8.531], [5.92, 8.744, 9.889], [1.29, 3.544, 9.196], [1.311, 0.475, 2.066], [6.438, 5.697, 1.962], [7.218, 6.208, 9.562], [8.05, 3.449, 2.831], [2.815, 7.363, 6.28], [8.142, 4.153, 5.748], [9.539, 0.104, 7.457], [5.39, 0.379, 4.477], [5.699, 0.992, 9.657], [0.103, 2.835, 6.506], [7.523, 9.078, 5.702]], "Ti": [[2.7, 4.085, 6.066]]}}, "run_times": ["a learned potential's quench at 7 K/ps in LAMMPS, 4 melts to a run, 4 runs (400 atoms): 2,327 to 3,597 s each on 4 vCPUs (AMD EPYC).", "a learned potential's quench of 6 small cells in LAMMPS (79 atoms): 235 s on 4 vCPUs (AMD EPYC).", "r²SCAN relaxation, 6 runs (79 to 81 atoms): 39 to 196 s each on 16 vCPUs (AMD EPYC, Intel Xeon).", "r²SCAN single point, 6 runs (79 to 81 atoms): 7 to 14 s each on 16 vCPUs (AMD EPYC, Intel Xeon).", "HSE06 single point, 6 runs (79 to 81 atoms): 17 to 34 s each on 16 vCPUs (Intel Xeon)."]}